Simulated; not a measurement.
{"property": "segregation of a dopant, solute or vacancy to a planar fault", "host": "Ge", "host_structure": "diamond-cubic", "fault": "intrinsic stacking fault on (1 1 1)", "guest": "interstitial O, neutral", "series": ["Interstitials at the intrinsic stacking fault on (1 1 1) in diamond-cubic Ge"], "definition": "A segregation energy is that of the cell with the guest at a site, less that with it at the reference, 12.6 Å from the fault's middle. A negative one means that the fault binds the guest. The record is for this charge alone, which needn't be the stable one.", "method": "r²SCAN in VASP 6.6.1, with plane waves and PAW, in a fixed periodic cell of 192 sites, in which the faults lie 26 Å apart and the guest 13.9 Å from its images. The learned potential PET-MAD, which knows no charge, relaxed 16 starts, in the empty spheres and bonds near the fault and far from it. r²SCAN relaxed every atom from 5 starts, among them the potential's lowest forms, shaken and without symmetry. It took the PAW files Ge and O, and our own optimiser moved the atoms. Any Bader charges are critic2's, on VASP's grid, and any moments are within the PAW spheres. The plane waves had a cutoff of 500 eV, with Gaussian smearing of 0.01 eV, and energies are taken to zero width. The k-mesh was 2×2×1, shifted off Γ. Each final structure was run with and without spin, unless it had closed shells and a gap of over 0.4 eV, and the lower state kept. HSE06 and PBEsol repeated the main sites as single points on r²SCAN's structures, at 500 and 500 eV. The structures were scaled by 1.004 for PBEsol, which brings the pure host to that functional's own volume. HSE06 began from r²SCAN's spin, at the one k-point (¼, ¼, ¼) and with a coarser grid for the orbitals, and its energies add r²SCAN's change from those to its own mesh and grid. There is no spin–orbit coupling, and no vibration or temperature. Neighbours are listed out to 3.00 Å, or to 1.22 times the nearest one's distance if that is more. The clean fault's and the perfect crystal's values are from smaller cells, with their own meshes and cutoffs.", "known_errors": "No segregation energy has been checked against a measurement. Wider or longer cells moved ten guests' energies by 0.003 eV (3%) on average, and at most by 0.019. A search with about three times the starts, and harder shakes, changed one of 32 cases drawn at random by over 0.01 eV: an interstitial H, by 0.08. None of those guests had a lone pair. Any checks and tests that are quoted were made in another program, our DFT code, on like cells. On 33 cases in semiconductors, the two programs' segregation energies differed on average by 0.005 eV (2%) in r²SCAN and 0.004 (2%) in HSE06, and at most by 0.04 of 1.5 eV.", "segregation_energy_on_the_lowest_site_found_in_the_fault's_own_layers_eV": {"r2SCAN": -0.103, "HSE06": -0.094, "PBEsol": -0.106}, "agreement": "The methods agree on the sign. They span 0.012, or 12% of their mean size.", "sites": [{"height_ang": 0.12, "segregation_energy_eV": {"r2SCAN": -0.103, "HSE06": -0.094, "PBEsol": -0.106}, "r2SCAN": {"neighbours_ang": "2 Ge at 1.790, 1 Ge at 2.897, 1 Ge at 2.974", "bader_charge_e": -1.2, "gap_on_a_mesh_that_misses_the_band_edges_eV": 0.92}}, {"height_ang": -1.66, "segregation_energy_eV": {"r2SCAN": -0.061}, "r2SCAN": {"neighbours_ang": "2 Ge at 1.787, 1 Ge at 2.873, 1 Ge at 2.884", "bader_charge_e": -1.2, "gap_on_a_mesh_that_misses_the_band_edges_eV": 0.89}}, {"height_ang": -3.02, "segregation_energy_eV": {"r2SCAN": -0.051}, "r2SCAN": {"neighbours_ang": "2 Ge at 1.790, 1 Ge at 2.865", "bader_charge_e": -1.2, "gap_on_a_mesh_that_misses_the_band_edges_eV": 0.86}}, {"height_ang": -12.58, "role": "the reference", "stands_at_eV": 0.0, "r2SCAN": {"neighbours_ang": "2 Ge at 1.789, 1 Ge at 2.920, 1 Ge at 2.927", "bader_charge_e": -1.2, "gap_on_a_mesh_that_misses_the_band_edges_eV": 0.85}}], "relaxation_volume_at_the_reference_from_the_cell's_pressure_r2SCAN_ang3": 13.5, "clean_fault_r2SCAN": {"energy_mJ_per_m2": 77.3, "expansion_along_the_normal_ang": 0.038, "volume_for_each_site_ang3": 22.94}, "perfect_crystal_r2SCAN": {"space_group": "Fd-3m (227)", "unstrained_cell_to_which_the_indices_refer": {"a_ang": 5.68, "b_ang": 5.68, "c_ang": 5.68, "alpha": 90.0, "beta": 90.0, "gamma": 90.0}, "bulk_modulus_at_fixed_shape_and_sites_GPa": 73, "unstrained_gap_on_its_own_denser_mesh_eV": 0.37}, "structures_r2SCAN": {"about": "The atoms are those nearest the guest, in Å from it, with z along the fault's normal.", "cell_ang": [[12.049, -6.957, 0.0], [0.0, 13.913, 0.0], [0.0, 0.0, 26.272]], "at_a_height_of_0.12_ang": ["O 0.000 0.000 0.000", "Ge -1.648 -0.254 -0.650", "Ge 1.105 1.338 0.443", "Ge -1.452 -2.492 0.273", "Ge 2.930 0.047 -0.509", "Ge 0.809 1.247 2.870", "Ge -1.387 -0.027 -3.078", "Ge 2.693 -2.267 0.306", "Ge 0.676 -3.436 -0.535", "Ge -3.365 1.194 0.304", "Ge 0.701 3.536 -0.538", "Ge -1.248 0.034 3.530", "Ge -1.302 -2.303 2.735", "Ge 0.676 1.145 -3.773", "Ge 2.717 0.013 -2.974", "Ge -3.292 1.180 2.771", "Ge 2.721 -2.289 2.781"], "at_the_reference": ["O 0.000 0.000 0.000", "Ge 0.305 1.762 0.049", "Ge 0.297 -1.399 -1.075", "Ge -1.758 -2.325 -0.181", "Ge 0.335 1.544 2.464", "Ge 2.394 -2.231 -0.169", "Ge -1.725 2.628 -0.969", "Ge -1.662 -2.096 2.273", "Ge -1.655 0.238 3.103", "Ge 2.374 2.540 -0.976", "Ge 0.327 -0.982 -3.480", "Ge 2.317 -2.087 2.290", "Ge 2.323 0.245 3.118", "Ge -3.656 1.345 -0.143", "Ge -3.664 -0.986 -0.973", "Ge 0.327 -3.260 3.123", "Ge 4.345 1.341 -0.140"]}, "run_times": ["r²SCAN relaxation of the perfect crystal, in VASP (2 atoms): 169 s on 16 vCPUs (AMD EPYC).", "r²SCAN relaxation of a fault, with single points of it and of the perfect crystal, in VASP (16 atoms): 243 s on 32 vCPUs (AMD EPYC).", "a search of a guest's sites and forms on the learned potential PET-MAD (192 atoms): 170 s on 16 vCPUs (AMD EPYC).", "r²SCAN runs of the wide cell without a guest, in VASP, 2 runs (192 atoms): 913 to 1,916 s each on 32 vCPUs (Intel Xeon).", "r²SCAN relaxation and single point of a guest at one site, in VASP, 5 runs (193 atoms): 7,704 to 28,635 s each on 32 vCPUs (AMD EPYC).", "HSE06 single points on r²SCAN's structures, in VASP, 2 runs (193 atoms): 3,709 to 3,821 s each on 32 vCPUs (AMD EPYC, Intel Xeon).", "PBEsol search for the perfect crystal's volume, in VASP (2 atoms): 15 s on 16 vCPUs (AMD EPYC).", "PBEsol single points on r²SCAN's structures, in VASP, 2 runs (193 atoms): 558 to 784 s each on 32 vCPUs (AMD EPYC)."]}